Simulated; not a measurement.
{"formula": "Ti2TaAl", "space_group": "Cmcm", "property": "orbital make-up of the electronic states", "method": {"name": "r²SCAN, with Löwdin's projections of the states", "program": "our DFT code", "known_error": "In our tests on 61 crystals, our DFT code and VASP agreed within 0.05 eV on a centre and 1 point on a share nine times in ten, but another choice of orbitals often changes a share by 10 to 60% of itself, and typically moves a centre by 0.1 eV, or by 0.3 for an early metal's d and 0.7 for a metal's p."}, "notes": ["Our DFT code projects the states on free atoms' orbitals, made orthogonal by Löwdin's method, and our own script averages over energy, so counts and shares are approximate.", "A shell's centre is the mean energy of the middle 80% of its filled states, over all its element's atoms, and its marks are the means around their 10% and 90% points. Its count includes its share of the bonds, so a formally empty shell has one too.", "Energies are from the Fermi level, and states are counted down to −17 eV. A shell may have gaps between its marks, so its centre is a mean and needn't be a level. Weight in a distant band can pull a mark far out, and the centre too.", "Densities of states are of both spins, and are converged to about 5%, except beside narrow peaks and in dips. Those at the Fermi level are averaged over about 0.1 eV, so beside a steep edge they take in its tail.", "The rest of the states lies in shells that aren't named, such as most elements' outer s, or in no orbital, as between the atoms. Most metals' empty p shells aren't projected on, so their neighbours' counts and shares take in part of that weight.", "These states are calculated without spin–orbit coupling, which would split Ta 5d."], "values": {"filled_shells": {"Ti 3d": {"electrons_per_atom": 2.9, "centre_eV": -1.35, "lower_mark_eV": -3.4, "upper_mark_eV": -0.3}, "Ta 5d": {"electrons_per_atom": 4.2, "centre_eV": -1.53, "lower_mark_eV": -3.6, "upper_mark_eV": -0.4}, "Al 3p": {"electrons_per_atom": 2.6, "centre_eV": -2.43, "lower_mark_eV": -4.7, "upper_mark_eV": -0.7}}, "states_at_the_fermi_level_per_eV_per_atom": 0.63, "mean_states_per_eV_per_atom_in_ranges_from_the_fermi_level": {"−1.5 to 0 eV": 1.19, "−0.3 to 0 eV": 0.85, "0 to 0.3 eV": 0.79, "0 to 1.5 eV": 0.81}, "shares_at_the_fermi_level_percent": {"Ti 3d": 58, "Ta 5d": 25, "Al 3p": 10, "the rest": 6}, "states_at_the_fermi_level_per_eV_per_atom_of_its_element": {"Ti 3d": 0.73, "Ta 5d": 0.64, "Al 3p": 0.26}}, "structure": {"cell": {"a": 6.083, "b": 9.448, "c": 4.647}, "sites": [["Ti", "8g", 0.2315, 0.0976, 0.25], ["Ta", "4c", 0, 0.3638, 0.25], ["Al", "4c", 0, 0.8338, 0.25]], "relaxed_in": "r²SCAN", "starting_structure": "a guess, made by putting other elements into another crystal's structure, and relaxing or resizing it with learned potentials"}, "ground_state": {"method": "r²SCAN", "program": "our DFT code", "energy_above_hull_meV_per_atom": 11, "magnetic_order": "none"}, "notes_on_the_results": {"notes": ["Within 1.5 eV of the Fermi level the density of states, per eV and atom and averaged over about 0.1 eV, is highest (1.74) at −0.75 eV. It stays above half of that from −1.58 to −0.18 eV, which reaches beyond those 1.5 eV. Within 1.5 eV of the Fermi level it is lowest (0.49) at +0.65 eV."]}, "run_times": {"this_property": ["Our DFT code, r²SCAN single point with density of states (8 atoms, 392 k-points, 2,366-point k-mesh for the density of states): 16 s on 16 vCPUs (AMD EPYC)."]}}